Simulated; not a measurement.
{"property": "local vibrational modes of a defect", "host": "4H-SiC", "formula": "SiC", "defect": "F on a site of C paired with a vacancy of C", "symbol": "F_C–v_C", "charge": "+1", "space_group_of_the_host": "P6_3mc", "series": ["Local modes of F on a site of C paired with another defect, in 4H-SiC", "Local modes of F_C–v_C in 4H-SiC, by charge", "Local modes of F_C–v_C(+1) across hosts"], "method": "Every value is calculated by DFT, and not measured, in the plane-wave PAW program VASP 6.6.1, and is in the meta-GGA r²SCAN unless it's under another method's name. The cell has 96 sites, on the lattice of r²SCAN in our DFT code, with one mean-value k-point, a cutoff of 500 eV and the PAW files C_GW_new, F_GW_new and Si. Its charge has a uniform background, and its forces no correction for that. Each run began with a rough one in PBEsol, from neutral atoms, whose mismatch in charge can set off a BRMIX warning there. The form and spin that it starts from were the lowest at this charge in HSE06, in a search of many sites, shapes and spins in our DFT code, on an earlier build, in which this charge is stable for some Fermi levels. That leaves out states whose carrier spreads into the host's bands. Such a search misses a lower form in about 4% of cases. r²SCAN relaxed that start, and moved the light atom (F#1) by ±0.02 Å along three axes. The other force constants began as the perfect supercell's in r²SCAN, with guessed springs for new bonds. Those that a local mode needs were then calculated, by further moves along it, until at least 95% of it lay along calculated moves. That analysis is by our own code. To compare methods, the screened hybrid HSE06 and the GGAs PBEsol and RPBE were each set to relax the defect in that cell, and to move one light atom there along its stiffest axis. All keep that one lattice. Each method's own would change its values. There is no dispersion term, spin–orbit coupling, temperature or zero-point expansion of the lattice.", "lab_check": "For modes of heavier atoms, r²SCAN passed a check against 45 measured lines in semiconductors, with none in an oxide. It found no mode for one. Its harmonic values of the rest were 2.0% off on average and 9% at worst, and its changes between defects in one host were 8% off, with the right sign in 269 of the 270 that were over 3%. HSE06 was about 2% off, and PBEsol and RPBE 3 to 4% too low. Over both H and heavier atoms, 45 isotope shifts were 4.6% off. Most of the measured lines were read in abstracts, reviews and tables, and no mode in a gap of the host's bands was among them.", "known_error": "In 95 defects in oxides, nitrides and other crystals with wide gaps, a cell of about twice this size changed local modes by 0.5% on average and 2.6% at most, but for one that relaxed otherwise. A 2×2×2 k-mesh changed those of about 120 defects by 0.2% on average and 3% at most. Harder PAW files at 950 eV changed 115 defects' modes by 0.5% on average and 7% at most. Moving every atom changed three defects' by at most 0.2%. A mode near a band's edge can count as local in one cell and not in another, and one can be missed if it's weakly localised, above all in a gap, or if it lies mostly on a displaced neighbour. Under 1,000 cm⁻¹ HSE06's values, which come from its forces, are now and then rough. ", "definitions": "A local mode here lies outside the perfect crystal's phonon bands (over 1% above their top, or in a gap and 2.5% clear of them), and has at least 30% of its kinetic energy on the light atoms and their neighbours. The defect's other atoms may have modes of their own, which are given apart, and only where they were calculated and lie over 2% above the bands. The point group is that of the atoms within about 3 Å of the defect, to 0.05 Å. Modes that it makes degenerate are given as one, at their mean, since the cell's shape and its k-points can split them, and can lower the point group too. Wavenumbers are harmonic unless they're called anharmonic, and are for each element's commonest isotope. Whether a mode shows in infrared absorption or Raman scattering isn't calculated. A light atom's force constants and own wavenumbers are with every other atom held, along its three principal axes, and aren't lines of a spectrum. Its quartiles are those of the wavenumbers among which its kinetic energy along that axis is shared once all atoms move. Inside the host's bands these are rough, since they rest mostly on the perfect crystal's force constants, and are no sharp lines. A small v is a vacancy.", "structure_in_r²SCAN": {"shape": "One F lies between the sites, with 1 Si at 1.63 Å. A 4-fold site of C is empty, 1.28 Å from the F. A 4-fold site of C is empty, 1.81 Å from the F. The two empty sites are 3.09 Å apart. Of the host's other atoms, these have drawn together: Si–Si from 3.08 to 2.43 Å.", "point_group": "Cs", "atoms_Å": {"F#1": "0.000 0.000 0.000", "Si#2": "0.578 -0.337 -1.487"}, "largest_force_left_eV/Å": 0.004}, "electrons_in_r²SCAN": {"net_spin_μB": 0, "least_gap_within_one_spin_at_the_k_point_eV": 1.94, "energies_of_other_net_spins_above_it_unrelaxed_eV": {"2 μB": 1.75}}, "top_of_the_host's_phonon_bands_in_r²SCAN": "956 cm⁻¹, from the force constants of a perfect cell of 160 sites. Those lack the long-range field of the longest longitudinal optical waves, which may lie higher, or in a gap. Without that field a gap among the optical bands can also close, and a mode in it then isn't listed.", "local_modes": "In r²SCAN none was found about F#1, whose motion is shared among the host's own modes, or only weakly localised.", "light_atoms_in_r²SCAN": [{"atom": "F#1", "neighbours_Å": {"Si#2": 1.63}, "principal_axes": [{"axis": "-0.41 0.24 0.88", "force_constant_eV/Å²": 24.7, "own_wavenumber_cm⁻¹": 595, "quartiles_cm⁻¹": [290, 720, 750]}, {"axis": "0.76 -0.44 0.48", "force_constant_eV/Å²": 4.78, "own_wavenumber_cm⁻¹": 262, "quartiles_cm⁻¹": [230, 230, 260]}, {"axis": "-0.51 -0.86 0.00", "force_constant_eV/Å²": 1.78, "own_wavenumber_cm⁻¹": 160, "quartiles_cm⁻¹": [120, 120, 120]}]}], "own_wavenumber_of_F#1_along_its_stiffest_axis": {"by_method_cm⁻¹": {"r²SCAN": 595, "HSE06": 589, "PBEsol": 558, "RPBE": 556}, "methods'_range_as_%_of_their_mean": 6.8}, "bonds_by_method_Å": {"F#1–Si#2": {"r²SCAN": 1.63, "HSE06": 1.632, "PBEsol": 1.653, "RPBE": 1.658}}, "host_crystal": {"primitive_cell_Å": ["3.0779 0.0000 0.0000", "-1.5390 2.6655 0.0000", "0.0000 0.0000 10.0772"], "supercell_matrices": {"96 sites": [[4, 2, 0], [-2, 2, 0], [1, 2, 1]]}}, "run_times": ["r²SCAN relaxation, force constants and local modes, in VASP, in the small cell (95 atoms): 1,065 s on 16 vCPUs (AMD EPYC).", "HSE06 relaxation and displacements, in VASP, in the small cell (95 atoms): 788 s on 32 vCPUs (AMD EPYC).", "PBEsol relaxation and displacements, in VASP, in the small cell (95 atoms): 254 s on 16 vCPUs (AMD EPYC).", "RPBE relaxation and displacements, in VASP, in the small cell (95 atoms): 175 s on 16 vCPUs (Intel Xeon).", "r²SCAN single point at another spin, in VASP, in the small cell (95 atoms): 185 s on 16 vCPUs (Intel Xeon)."]}